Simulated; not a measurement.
{"formula": "CaMgRhIn3", "space_group": "Pmma", "property": "core-level binding energy in X-ray photoemission", "of": {"line": "Mg 2p3/2"}, "method": {"name": "HSE06 without the valence electrons' spin–orbit coupling, with a core electron lifted to the Fermi level on one atom in a supercell of 48 atoms, and the valence electrons relaxed (ΔSCF)", "program": "dft", "known_error": "In our tests without moments, this calculation in HSE06 missed 25 measured lines of B to Ti by 0.45 eV on average, mostly on the low side."}, "notes": ["The energies are the calculation's own, with no measured line to set their scale. In the supercell, the DFT code's search for a lower state of the electrons was off. Satellites, vibrations and surfaces are left out."], "structure": {"cell": {"a": 8.848, "b": 4.008, "c": 7.545}, "sites": [["Ca", "2e", 0.25, 0, 0.4039], ["Mg", "2a", 0, 0, 0], ["Rh", "2e", 0.25, 0, 0.8075], ["In", "2f", 0.25, 0.5, 0.0619], ["In", "4j", 0.0575, 0.5, 0.6917]], "relaxed_in": "r²SCAN", "starting_structure": "a guess, made by putting other elements into another crystal's structure, and relaxing or resizing it with learned potentials"}, "values": {"binding_energy_from_the_fermi_level_eV": 49.3, "counted_from": "the Fermi level"}, "ground_state": {"method": "r²SCAN", "program": "dft", "energy_above_hull_meV_per_atom": 5, "magnetic_order": "none"}, "notes_on_the_results": {"notes": ["The same calculation in plain r²SCAN gives 50.68 eV. Part of that difference is the core's own, and alike in all of the element's crystals."]}, "run_times": {"this_property": ["HSE06 single point (12 atoms, 108 k-points): 28 s on 16 vCPUs (AMD EPYC).", "HSE06 ΔSCF core-level binding energy from a ground state and a spin-polarised core-hole run (48 atoms, 3×3×3 k-mesh): 42 min on 32 vCPUs (Intel Xeon).", "r²SCAN single point (12 atoms, 108 k-points): 22 s on 4 vCPUs (Intel Xeon).", "r²SCAN ΔSCF core-level binding energy from a ground state and a spin-polarised core-hole run (48 atoms, 3×3×3 k-mesh): 2.4 min on 16 vCPUs (Intel Xeon).", "Together these used 23 vCPU-hours."]}}